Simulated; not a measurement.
{"material": "amorphous Si₆₃La₃₂Ti₅ oxynitride with 35% N", "family": "silicate, aluminate and oxynitride glasses", "design": {"Al": 0, "Mg": 0, "Sr": 0, "La": 32, "Y": 0, "Sc": 0, "Ta": 0, "Ti": 5, "nitrogen": 35}, "nominal_atomic_percent": {"Si": 24.55, "La": 12.47, "Ti": 1.95, "O": 39.67, "N": 21.36}, "method": "One small cell of this glass, which a learned potential quenched from the melt. r²SCAN in the DFT code relaxed the atoms without spin, in a cell whose volume the potential had set, and HSE06 was run on the result. A gap lies between a cell's highest filled and lowest empty levels at Γ, so tail and defect states count. The formation energy is from the elements' crystals and O₂ and N₂ molecules, with no correction. The quench is many orders of magnitude faster than any real melt's, and the glass has no hydrogen or pores, so a deposited film may be denser or lighter. This composition may crystallise, unmix or lose nitrogen when it is really melted.", "check_against_measurements": "None of these values has been checked against measurements.", "atoms_in_the_cell": {"La": 11, "N": 17, "O": 31, "Si": 19, "Ti": 1}, "shows_crystalline_order": false, "formation_energy_ev_per_atom": -2.543, "r2scan_gap_ev": 2.31, "hse06_gap_ev": 3.408, "relaxation": {"converged": true, "steps": 7, "energy_change_ev": -0.133, "largest_force_left_ev_per_angstrom": 0.045}, "structure_from_the_learned_potential": {"cubic_cell_side_angstrom": 10.329, "positions_angstrom": {"La": [[2.154, 4.821, 2.95], [2.304, 2.505, 8.823], [0.327, 8.312, 1.865], [6.606, 3.581, 0.716], [9.124, 5.945, 8.536], [1.642, 8.997, 8.478], [8.116, 3.259, 4.703], [7.476, 10.326, 7.6], [6.457, 8.403, 0.778], [4.062, 0.629, 4.328], [6.29, 6.661, 4.54]], "N": [[0.119, 7.751, 4.918], [3.101, 4.196, 6.972], [4.761, 6.871, 2.404], [5.812, 3.481, 5.842], [10.123, 5.854, 2.97], [0.876, 4.475, 9.55], [8.807, 4.771, 0.647], [2.221, 7.783, 3.313], [3.948, 1.166, 0.068], [5.487, 5.928, 10.276], [9.901, 0.636, 1.506], [7.809, 8.661, 5.737], [2.327, 0.859, 2.443], [1.03, 4.904, 5.207], [0.799, 3.156, 1.687], [6.816, 4.446, 8.416], [1.233, 2.136, 6.433]], "O": [[4.143, 5.596, 5.099], [6.327, 0.471, 4.921], [7.139, 0.28, 1.277], [3.467, 0.363, 7.883], [2.46, 7.729, 6.258], [4.345, 8.662, 4.506], [9.914, 10.23, 6.172], [5.051, 6.451, 7.488], [7.245, 7.13, 8.797], [4.517, 4.227, 1.783], [6.71, 8.551, 3.315], [0.266, 1.608, 4.007], [9.331, 2.466, 9.963], [7.404, 5.194, 2.907], [7.909, 2.391, 2.563], [7.854, 2.318, 6.94], [9.871, 8.013, 7.522], [8.469, 7.32, 1.47], [5.714, 9.737, 9.063], [0.573, 7.11, 10.111], [8.83, 10.137, 9.419], [0.875, 0.794, 9.318], [8.538, 0.014, 3.616], [5.638, 1.938, 8.318], [2.49, 6.549, 8.563], [8.72, 5.556, 5.442], [2.784, 5.885, 0.761], [2.223, 9.26, 0.432], [3.163, 3.171, 4.707], [1.823, 9.983, 5.127], [4.244, 9.495, 2.054]], "Si": [[7.295, 9.591, 4.394], [1.777, 8.287, 4.87], [8.298, 0.84, 2.211], [4.437, 5.758, 1.196], [6.07, 5.967, 8.716], [3.129, 0.113, 1.147], [1.837, 3.599, 5.876], [10.144, 3.743, 0.417], [6.493, 3.126, 7.407], [10.126, 5.986, 4.677], [9.787, 0.888, 10.103], [1.684, 5.936, 9.852], [4.269, 4.047, 5.666], [3.874, 8.136, 3.022], [8.694, 5.774, 2.025], [0.699, 0.89, 5.446], [9.467, 8.577, 6.05], [4.674, 0.644, 8.962], [0.821, 1.601, 2.373]], "Ti": [[3.336, 6.198, 6.917]]}}, "structure_relaxed_by_dft": {"cubic_cell_side_angstrom": 10.329, "positions_angstrom": {"La": [[2.135, 4.81, 2.957], [2.352, 2.516, 8.834], [0.33, 8.343, 1.869], [6.639, 3.618, 0.746], [9.126, 5.901, 8.512], [1.629, 9.014, 8.506], [8.174, 3.228, 4.71], [7.467, 10.31, 7.619], [6.44, 8.404, 0.815], [4.077, 0.639, 4.347], [6.312, 6.655, 4.525]], "N": [[0.126, 7.739, 4.945], [3.1, 4.186, 6.978], [4.76, 6.919, 2.361], [5.787, 3.467, 5.844], [10.114, 5.867, 2.972], [0.873, 4.477, 9.574], [8.809, 4.816, 0.63], [2.24, 7.801, 3.315], [3.937, 1.161, 0.035], [5.441, 5.9, 10.251], [9.91, 0.644, 1.503], [7.816, 8.661, 5.733], [2.328, 0.89, 2.427], [0.974, 4.877, 5.226], [0.754, 3.176, 1.723], [6.8, 4.405, 8.415], [1.245, 2.122, 6.444]], "O": [[4.129, 5.589, 5.084], [6.333, 0.461, 4.915], [7.151, 0.281, 1.273], [3.45, 0.345, 7.878], [2.501, 7.727, 6.25], [4.387, 8.684, 4.493], [9.913, 10.235, 6.165], [5.055, 6.411, 7.478], [7.244, 7.079, 8.775], [4.497, 4.254, 1.818], [6.746, 8.541, 3.307], [0.28, 1.602, 4.017], [9.312, 2.491, 9.982], [7.393, 5.225, 2.867], [7.926, 2.382, 2.582], [7.848, 2.309, 6.92], [9.847, 8.029, 7.542], [8.481, 7.357, 1.471], [5.696, 9.687, 9.049], [0.589, 7.135, 10.085], [8.863, 10.171, 9.396], [0.913, 0.828, 9.368], [8.545, 0.004, 3.611], [5.638, 1.869, 8.265], [2.496, 6.488, 8.557], [8.685, 5.583, 5.425], [2.749, 5.896, 0.786], [2.243, 9.25, 0.445], [3.128, 3.191, 4.7], [1.828, 9.968, 5.117], [4.246, 9.547, 2.073]], "Si": [[7.306, 9.591, 4.392], [1.779, 8.268, 4.87], [8.306, 0.83, 2.208], [4.416, 5.762, 1.194], [6.071, 5.927, 8.718], [3.138, 0.136, 1.143], [1.821, 3.597, 5.887], [10.131, 3.757, 0.43], [6.474, 3.091, 7.394], [10.104, 5.99, 4.677], [9.798, 0.923, 10.103], [1.675, 5.934, 9.867], [4.253, 4.048, 5.65], [3.881, 8.167, 3.021], [8.701, 5.81, 2.011], [0.719, 0.872, 5.45], [9.465, 8.575, 6.058], [4.665, 0.596, 8.951], [0.815, 1.611, 2.38]], "Ti": [[3.351, 6.193, 6.926]]}}, "run_times": ["a learned potential's quench at 7 K/ps in LAMMPS, 4 melts to a run, 4 runs (400 to 403 atoms): 2,742 to 4,805 s each on 4 vCPUs (AMD EPYC, Intel Xeon).", "a learned potential's quench of 6 small cells in LAMMPS (82 atoms): 242 s on 4 vCPUs (AMD EPYC).", "r²SCAN relaxation, 6 runs (77 to 82 atoms): 47 to 117 s each on 16 vCPUs (Intel Xeon).", "r²SCAN single point, 6 runs (77 to 82 atoms): 10 to 16 s each on 16 vCPUs (Intel Xeon).", "HSE06 single point, 6 runs (77 to 82 atoms): 21 to 40 s each on 16 vCPUs (Intel Xeon)."]}